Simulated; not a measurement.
{"formula": "Y7Hf", "space_group": "Fm-3m", "property": "magnetic ground state among collinear orders", "method": {"name": "r²SCAN", "program": "dft", "known_error": "On metals with no moment on V to Ni or in an f shell in our tests, it told rightly whether a magnet has a net moment or is an antiferromagnet in 4 of 7, gave moments to 7 of 18 that have no magnetic order, and made weak magnets' moments several times too large. Its competing phases and elements may have used any of our builds. Put on one zero, their energies agreed within 0.13 meV per atom in nine of ten, but about one magnetic run in fifty ended in another state."}, "notes": ["The moments are spins alone, and a site's is that within a sphere whose radius is about 0.4 of its atom's shortest bond.", "A label such as Y2 counts that element's sites, in the structure's order.", "The values with spin–orbit coupling rest on a further run, with no atom moved and the spins started along c. All the others leave it out."], "caution": "Some of these results are doubtful; see the notes after them.", "values": {"magnetic_order": "antiferromagnetic", "kind_of_order_is_decided_in_this_method": true, "net_moment_μB_per_formula_unit": 0.0, "site_moments_μB": {"Y2": [0.32, -0.32, 0.0], "Hf": [0.92, -0.92]}, "with_spin_orbit": {"sizes_of_spin_moments_μB": {"Y": {"from": 0.0, "to": 0.32}, "Hf": 0.88}}, "without_it_on_the_same_k_points": {"sizes_of_spin_moments_μB": {"Y": {"from": 0.0, "to": 0.32}, "Hf": 0.91}}, "list_of_orders": [{"order": "the ground state's order (spins opposed in half of the Hf–Hf pairs at 7.06 Å)", "energy_meV_per_magnetic_atom": -125}, {"order": "spins opposed in 2/3 of the Hf–Hf pairs at 7.06 Å", "energy_meV_per_magnetic_atom": -64}, {"order": "no moments", "energy_meV_per_magnetic_atom": 0}]}, "structure": {"cell": {"a": 10.062}, "sites": [["Y", "4a", 0, 0, 0], ["Y", "24d", 0, 0.25, 0.25], ["Hf", "4b", 0.5, 0.5, 0.5]], "relaxed_in": "r²SCAN", "starting_structure": "a guess, made by putting other elements into a known structure and scaling its cell"}, "ground_state": {"method": "r²SCAN", "program": "dft", "energy_above_hull_meV_per_atom": 154}, "notes_on_the_results": {"notes": ["By their coarse meshes of k-points, the list's energies can be several meV off.", "Spins are opposed in half of the Hf–Hf pairs at 7.12 Å and in all at 10.06 Å. The spins form alternating (111) layers, 5.8 Å apart. Only some starts reach its moments, and DFT often gives such a metal moments that the real one lacks, so this one's may not be real.", "This is the lowest state found from six collinear starts. The list's distances and energies, per Hf, are from rougher runs with fewer k-points, on the structure relaxed from parallel spins. With the two compared states relaxed and with the full k-points, this state lies 151 meV per Hf below the state without moments.", "In its magnetic order, a distortion strains the crystal by up to 0.7%, which is averaged out in the structure that is given."]}}